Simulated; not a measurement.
{"property": "cleavage with guests", "host": "AlN", "host_structure": "wurtzite", "plane": "(1 0 -1 0)", "guest": "Mg on Al sites", "coverage": "1.62 per nm², which is 1 in 4 of the plane's own cells", "series": ["The cleavage of wurtzite AlN on (1 0 -1 0), with guests on Al sites, 1 in 4 cells", "The cleavage of wurtzite AlN on (1 0 -1 0), with Mg on Al sites"], "definition": "The guests lie in an ordered sheet at the cut. The work of separation is the energy to part the crystal at a cut, per unit area, and so is the sum of the two new faces' energies. The rigid one moves the two sides apart with no atom relaxed, and the traction is its slope with the opening. The relaxed work's change for each guest is the guest's energy on the new face less that in the crystal, which is the segregation energy in Rice and Wang's theory of embrittlement. A negative one weakens the crystal. The number of guests is fixed, as in a fast fracture, and every cell is neutral. The relaxed work takes them from their lowest form in the crystal to their lowest on a face, and the rigid one parts the crystal as it has relaxed around them. The rigid values are those of one cut. The cut one layer further along, or one that leaves the guests on the other half, can be weaker. Other defects of the same atoms in the crystal, such as an interstitial guest beside a vacancy, weren't searched, and may be lower. The z axis is the plane's normal, so a slab's upper face is (1 0 -1 0).", "method": "r²SCAN in VASP 6.6.1 (a patched build), on 64 sites that are 10.8 Å thick, in a cell of 7.96 × 7.96 Å at 77°, with about 12.5 Å of vacuum once they're apart. The learned potential PET-MAD ranked the plane's cuts, of which r²SCAN's lowest was taken, and searched the clean faces for a reconstruction in this cell. It then relaxed the guest from the faces' outermost Al sites, and from each sort of Al site in the crystal, in 58 relaxations. r²SCAN relaxed the lowest forms, and every value and structure here is DFT's. In the crystal the plane's lattice and the cell's lean were held, and its height relaxed on the coarser mesh, so the traction at no opening isn't quite zero. Moments were tried with the guest in the crystal and on a face. Proposed forms in which a layer peels off were left out, since in a metastable crystal they begin another phase. So were clean faces on which the search's heat or hard shakes had put an atom on another element's site, or sunk one metal below another, which takes diffusion. The slab's middle, with 16 of its atoms, was held as in the crystal. The rest was relaxed on 8 k-points, and the energy is on 25 k-points, with Gaussian smearing of 0.1 eV and, where its faces differ, a dipole correction. A relaxation had that only if the slab has a gap and its two vacuum levels differ by over 1 eV. The closed cell has the same points in the plane, and its cut was opened by lengthening its third vector, with fewer points along that as it opens. All values are from plane waves to 600 eV and the PAW datasets Al, N_GW_new and Mg. Stresses were corrected for the basis's Pulay stress. Moments, parallel on each face, were tried on the atoms that lose bonds, in the rigid cut and in any low slab with a gap under 0.6 eV. A magnetic state is given if it's over 4 meV lower, so where moments are just setting in, a traction can be too high by a few per cent of the peak. PBEsol and r²SCAN+rVV10 repeated the key energies, and the traction at r²SCAN's peak, as single points on its structures, strained to their own lattices, but for r²SCAN+rVV10, which is on r²SCAN's. HSE06 repeated the relaxed work on the unstrained structures and 4 k-points, with r²SCAN's change to the finer mesh added. The other functionals had the starting moments of r²SCAN's magnetic states, and tried no others. Bader's charges are from critic2. Neighbours are listed out to 2.30 Å, or to 1.22 times the nearest one's distance if that is more, and gaps are those on the k-mesh. There is no spin–orbit coupling, zero-point motion or temperature.", "known_errors": "Values of this sort haven't been checked against measurements. In a few tests, a finer k-mesh, a thicker slab or single points in a second code, our DFT code, moved a guest's change in the relaxed work by about 0.01 eV, or under 1% of its cell's work. A harder search of 9 random cases moved none by over 0.01 eV. Those forms are included, but a face, or a guest on a site, may have a lower one too. The changes in the rigid work and the traction depend far more on the guest's form, and on how it lies to the cut: with N in AlN, two equally low forms give the first as 0.0 and −1.0 eV. ", "doubts": ["Some of these results are doubtful; see the notes after them."], "change_in_the_relaxed_work_eV_per_guest": {"r2SCAN": -1.8, "PBEsol": -1.6, "r2SCAN+rVV10": -1.86, "HSE06": -2.03}, "agreement_on_that_change": "The methods agree on the sign. They span 0.43 eV, or 24% of their mean size.", "change_in_the_relaxed_work_percent": {"r2SCAN": -9.6, "PBEsol": -8.8, "r2SCAN+rVV10": -9.2, "HSE06": -11.2}, "change_in_the_rigid_work_eV_per_guest": {"r2SCAN": -1.85, "PBEsol": -1.56, "r2SCAN+rVV10": -1.87}, "change_in_the_peak_traction_percent": {"r2SCAN": -7.1, "PBEsol": -6.5, "r2SCAN+rVV10": -6.9}, "agreement_on_the_traction's_change": "The methods agree on the sign. They span 0.6 percentage points, or 9% of their mean size.", "relaxed_work_of_separation_J_per_m2": {"with_guests": {"r2SCAN": 4.38, "PBEsol": 4.28, "r2SCAN+rVV10": 4.76, "HSE06": 4.15}, "clean": {"r2SCAN": 4.84, "PBEsol": 4.69, "r2SCAN+rVV10": 5.24, "HSE06": 4.67}}, "peak_traction_GPa": {"with_guests": {"r2SCAN": 41.4, "PBEsol": 39.4, "r2SCAN+rVV10": 42.2}, "clean": {"r2SCAN": 44.5, "PBEsol": 42.1, "r2SCAN+rVV10": 45.3}}, "cut": {"bonds_broken_in_the_cell": "8 Al–N of 1.89 Å", "outermost_atoms": "4 Al + 4 N on both faces", "gap_between_its_atomic_planes_ang": 1.79}, "perfect_crystal_r2SCAN": {"space_group": "P6_3mc (186)", "conventional_cell_to_which_the_indices_refer": {"a_ang": 3.105, "c_ang": 4.975, "gamma": 120.0}, "gap_eV": 4.93, "atoms": [{"element": "Al", "neighbours_ang": "3 N at 1.887, 1 N at 1.899", "bader_charge_e": 2.41}, {"element": "N", "neighbours_ang": "3 Al at 1.887, 1 Al at 1.899", "bader_charge_e": -2.41}]}, "guest_in_the_crystal_r2SCAN": {"distance_from_the_cut's_middle_ang": 0.9, "neighbours_ang": "3 N at 2.007, 1 N at 2.138", "bader_charge_e": 1.61, "moment_muB": 0.01, "expansion_along_the_normal_ang": 0.06, "gap_eV": 0.11, "starts_on_the_coarser_mesh": [{"start": "one of the search's", "energy_eV": 0.06, "distance_from_the_cut's_middle_ang": 0.9, "neighbours_ang": "3 N at 2.020, 1 N at 2.071"}, {"start": "a trial of moments on every atom", "ended": "as the one given"}, {"start": "a shake of the best", "energy_eV": 0.0}], "structure": {"cell_ang": [[6.21, -4.975, 0.0], [6.21, 4.975, 0.0], [0.0, 0.0, 10.814]], "atoms_ang": ["Al 0.000 0.005 0.941", "N 0.000 -1.902 0.905", "Al 1.560 -2.474 1.809", "N 1.558 -4.368 1.810", "Al 1.555 0.015 3.611", "N 1.548 -1.884 3.600", "Al 3.095 -2.474 4.505", "N 3.102 -4.372 4.506", "Al 3.109 0.013 6.299", "N 3.090 -1.884 6.286", "Al 4.639 -2.469 7.195", "N 4.653 -4.378 7.203", "Al 4.649 0.007 9.000", "N 4.543 -1.862 8.939", "N 6.210 -4.544 9.917", "Al 3.107 0.014 0.903", "N 3.105 -1.887 0.902", "Al 4.656 -2.471 1.827", "N 4.653 -4.378 1.813", "Al 4.657 0.010 3.606", "N 4.645 -1.887 3.624", "Al 6.210 -2.469 4.508", "N 6.210 -4.372 4.508", "Al 6.210 0.013 6.305", "N 6.210 -1.889 6.306", "Al 7.780 -2.469 7.195", "N 7.767 -4.378 7.203", "Al 7.771 0.007 9.000", "N 7.876 -1.862 8.939", "Al 9.322 -2.470 9.912", "N 9.316 -4.371 9.920", "Al 6.210 0.004 0.920", "N 6.210 -1.865 1.034", "Al 7.763 -2.471 1.827", "N 7.766 -4.378 1.813", "Al 7.763 0.010 3.606", "N 7.775 -1.887 3.624", "Al 9.325 -2.474 4.505", "N 9.317 -4.372 4.506", "Al 9.311 0.013 6.299", "N 9.330 -1.884 6.286", "Al 10.870 -2.470 7.200", "N 10.868 -4.366 7.204", "Al 10.834 0.005 8.989", "N 10.885 -1.899 9.008", "Al 12.419 -2.487 9.919", "N 12.419 -4.402 9.919", "Al 9.313 0.014 0.903", "N 9.314 -1.887 0.902", "Al 10.860 -2.474 1.809", "N 10.862 -4.368 1.810", "Al 10.864 0.015 3.611", "N 10.872 -1.884 3.600", "Al 12.419 -2.474 4.504", "N 12.419 -4.375 4.507", "Al 12.419 0.017 6.304", "N 12.419 -1.883 6.300", "Al 13.969 -2.470 7.200", "N 13.971 -4.366 7.204", "Al 14.005 0.005 8.989", "N 13.954 -1.899 9.008", "Al 15.516 -2.470 9.912", "N 15.522 -4.371 9.920", "Mg 6.210 -2.405 9.915"]}}, "guest_on_a_face_r2SCAN": {"face": "upper", "height_over_the_host's_outermost_atom_ang": 0.1, "neighbours_ang": "2 N at 1.983, 1 N at 2.033", "bader_charge_e": 1.64, "moment_muB": 0.0, "slab_gap_eV": 1.25, "ionisation_energy_of_the_highest_filled_level_which_may_be_a_surface_state_eV": {"upper_face": 5.15, "lower_face": 6.0}, "moment_muB_per_cell": 1.0, "starts_on_the_coarser_mesh": [{"start": "one of the search's", "energy_eV": 0.62, "face": "upper", "height_over_the_host's_outermost_atom_ang": 0.12, "neighbours_ang": "3 N at 1.993"}, {"start": "a trial of moments", "ended": "as the one given"}, {"start": "a shake of the best", "energy_eV": 0.0}], "structure": {"cell_ang": [[6.21, -4.975, 0.0], [6.21, 4.975, 0.0], [0.0, 0.0, 21.5]], "atoms_ang": ["Al -0.001 0.869 6.570", "N -0.001 -2.380 6.308", "Al 1.552 -1.789 7.027", "N 1.552 -4.872 7.106", "Al 1.552 -0.029 9.019", "N 1.551 -1.899 8.984", "Al 3.104 -2.476 9.835", "N 3.104 -4.375 9.835", "Al 3.104 0.011 11.628", "N 3.104 -1.887 11.628", "Al 4.665 -2.481 12.517", "N 4.664 -4.386 12.520", "Al 4.622 -0.006 14.363", "N 4.560 -1.856 14.279", "N 6.209 -4.331 15.104", "Al 3.104 0.869 6.571", "N 3.104 -2.379 6.308", "Al 4.657 -1.789 7.028", "N 4.657 -4.872 7.105", "Al 4.657 -0.030 9.020", "N 4.657 -1.900 8.983", "Al 6.209 -2.476 9.835", "N 6.209 -4.375 9.835", "Al 6.209 0.011 11.628", "N 6.209 -1.887 11.628", "Al 7.753 -2.481 12.517", "N 7.755 -4.386 12.520", "Al 7.796 -0.006 14.363", "N 7.859 -1.856 14.279", "Al 9.333 -2.624 14.935", "N 9.313 -4.370 15.184", "Al 6.209 0.868 6.571", "N 6.209 -2.379 6.308", "Al 7.762 -1.789 7.028", "N 7.761 -4.872 7.105", "Al 7.761 -0.030 9.020", "N 7.762 -1.900 8.983", "Al 9.314 -2.476 9.835", "N 9.314 -4.375 9.835", "Al 9.314 0.011 11.628", "N 9.314 -1.887 11.628", "Al 10.865 -2.486 12.475", "N 10.864 -4.369 12.503", "Al 10.830 0.017 14.364", "N 10.903 -1.888 14.339", "Al 12.419 -2.714 14.934", "N 12.419 -4.472 15.156", "Al 9.314 0.869 6.571", "N 9.314 -2.379 6.308", "Al 10.867 -1.789 7.027", "N 10.866 -4.872 7.106", "Al 10.866 -0.029 9.019", "N 10.867 -1.899 8.984", "Al 12.419 -2.476 9.835", "N 12.419 -4.375 9.835", "Al 12.419 0.011 11.628", "N 12.419 -1.887 11.628", "Al 13.973 -2.486 12.475", "N 13.974 -4.369 12.503", "Al 14.008 0.017 14.364", "N 13.935 -1.888 14.339", "Al 15.505 -2.624 14.935", "N 15.525 -4.370 15.184", "Mg 6.209 -2.307 15.283"]}}, "clean_slab_r2SCAN": {"slab_gap_eV": 3.51, "ionisation_energy_of_the_highest_filled_level_which_may_be_a_surface_state_eV": 5.92, "largest_move_from_the_crystal's_sites_ang": 0.91}, "rigid_opening_with_guests_r2SCAN": {"columns": ["opening_ang", "energy_J_per_m2", "traction_GPa", "gap_eV", "largest_moment_muB"], "rows": ["0 | 0.0 | 0.0 | 0.11 | 0.32", "0.25 | 0.539 | 35.6 | 0.23 | 0.39", "0.45 | 1.329 | 41.4 | 0.32 | 0.42", "0.65 | 2.141 | 39.1 | 0.33 | 0.45", "0.9 | 3.036 | 32.1 | 0.31 | 0.48", "1.4 | 4.266 | 17.8 | 0.4 | 0.52", "2.2 | 5.121 | 5.75 | 0.47 | 0.55", "apart | 5.525 | – | 0.41 | 0.55"]}, "rigid_opening_clean_r2SCAN": {"columns": ["opening_ang", "energy_J_per_m2", "traction_GPa", "gap_eV"], "rows": ["0 | 0.0 | 0.0 | 4.93", "0.25 | 0.578 | 38.1 | 4.64", "0.45 | 1.426 | 44.5 | 4.35", "0.65 | 2.302 | 42.3 | 4.01", "0.9 | 3.273 | 35.0 | 3.47", "1.4 | 4.626 | 19.7 | 2.49", "2.2 | 5.569 | 6.28 | 1.83", "apart | 6.005 | – | 1.73"]}, "notes_on_the_results": {"doubts": ["The clean slab's relaxation reaches its held middle, whose bonds changed by up to 1.4% and whose forces reach 0.5 eV/Å. So a thicker slab may give a lower work."]}, "run_times": ["r²SCAN relaxation of the crystal, in VASP (4 atoms): 196 s on 16 vCPUs (AMD EPYC).", "a search of cuts and their faces on the learned potential PET-MAD (16 atoms): 125 s on 16 vCPUs (AMD EPYC).", "r²SCAN relaxation of a slab, in VASP, 2 runs (16 atoms): 266 to 466 s each on 16 vCPUs (AMD EPYC).", "r²SCAN relaxation of a slab, from a shake, in VASP (16 atoms): 495 s on 16 vCPUs (AMD EPYC).", "a search of faces in a wider cell on the learned potential PET-MAD (64 atoms): 728 s on 16 vCPUs (AMD EPYC).", "r²SCAN relaxation of a slab, in VASP, 3 runs (64 atoms): 514 to 3,172 s each on 32 vCPUs (AMD EPYC, Intel Xeon).", "r²SCAN relaxation of a slab, from a shake, in VASP, 2 runs (64 atoms): 3,745 to 3,824 s each on 32 vCPUs (AMD EPYC, Intel Xeon).", "a search of a guest's sites on the learned potential PET-MAD (64 atoms): 276 s on 16 vCPUs (AMD EPYC).", "r²SCAN single point of the closed cell, in VASP, 5 runs (64 atoms): 88 to 2,696 s each on 32 vCPUs (AMD EPYC, Intel Xeon).", "r²SCAN single point of a slab, in VASP, 6 runs (64 atoms): 296 to 4,916 s each on 32 vCPUs (AMD EPYC, Intel Xeon).", "r²SCAN single point of a partly opened cut, in VASP, 12 runs (64 atoms): 334 to 3,682 s each on 32 vCPUs (AMD EPYC, Intel Xeon).", "PBEsol relaxation of the crystal, in VASP (4 atoms): 38 s on 16 vCPUs (AMD EPYC).", "PBEsol single point of the closed cell, in VASP, 3 runs (64 atoms): 258 to 1,180 s each on 32 vCPUs (AMD EPYC).", "PBEsol single point of a slab, in VASP, 4 runs (64 atoms): 474 to 1,768 s each on 32 vCPUs (AMD EPYC).", "PBEsol single point of a partly opened cut, in VASP, 2 runs (64 atoms): 343 to 948 s each on 32 vCPUs (AMD EPYC, Intel Xeon).", "r²SCAN+rVV10 single point of the closed cell, in VASP, 2 runs (64 atoms): 637 to 1,289 s each on 32 vCPUs (AMD EPYC).", "r²SCAN+rVV10 single point of a slab, in VASP, 4 runs (64 atoms): 865 to 3,338 s each on 32 vCPUs (AMD EPYC, Intel Xeon).", "r²SCAN+rVV10 single point of a partly opened cut, in VASP, 2 runs (64 atoms): 528 to 1,907 s each on 32 vCPUs (AMD EPYC, Intel Xeon).", "HSE06 single point of the closed cell, in VASP, 2 runs (64 atoms): 988 to 2,198 s each on 32 vCPUs (AMD EPYC).", "HSE06 single point of a slab, in VASP, 2 runs (64 atoms): 2,573 to 4,474 s each on 32 vCPUs (AMD EPYC).", "r²SCAN relaxation of the crystal with its guest, in VASP, 2 runs (64 atoms): 1,483 to 2,484 s each on 32 vCPUs (AMD EPYC).", "r²SCAN relaxation of the crystal with its guest, from a shake, in VASP (64 atoms): 2,872 s on 32 vCPUs (AMD EPYC)."]}